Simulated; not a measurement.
{"material": "R-3c LaCuO₃(01-12) on Cm InGa₃N₄(010) [wurtzite (11-20)]", "family": "metals on semiconductors and insulators", "design": {"substrate": "InGa3N4", "film": "LaCuO3", "fit": 1}, "method": "One abrupt interface between two stoichiometric slabs in vacuum, at 0 K, with the film strained to the substrate. Indices are on the axes of each space group's standard setting. Each crystal was relaxed beforehand in r²SCAN+rVV10 in VASP. The learned potential PET-MAD ranked its faces and endings, and with D3 chose the arrangement, and but for magnetic metals and some other magnets set the film's thinning and inner displacements and each slab's far face, which DFT holds as they are. r²SCAN+rVV10 in our DFT code (PAW, 480 eV, dipole correction) relaxed up to 6 Å on each side of the interface, and the same atoms of each slab alone, for up to three pairs of endings. The values are those of the pair with the highest work of separation less the cost of its two cuts, which is the potential's less what the bare slabs gain in DFT. Band edges are those of the unstrained bulk crystals in HSE06, plus any spin–orbit shift from r²SCAN in VASP, lined up by the atoms' potentials in each slab's middle, and followed to the interface along any field there.", "check_against_measurements": {"summary": "The barriers were compared with published measurements on 249 pairs, whatever face was measured and with a pair's two barriers related by its measured gap, and were 0.45 eV off for electrons and 0.53 for holes (root mean square), with the largest misses on wide gaps. Their differences between two substrates under one metal beat predicting none, though for electrons only narrowly without the gaps of over 5 eV, but those between two metals on one substrate didn't: they were 0.44 eV off against 0.38, though 70% of those measured at 0.2 eV or more had the right sign. The works were compared with those of 62 pairs, mostly from liquid drops on ceramics or glass and then raised by 28% (the median by which the solid metals' calculated surface energies exceed their liquids' measured surface tensions), and were 0.76 J/m² too high on average, most of all on nitrides, SiC and diamond, and their differences were worse than predicting none (1.04 against 0.54 J/m²). The dipole is unchecked. Where two metals' barriers were calculated to differ by 0.65 eV or more, the measured difference was typically a third of that, so a ranking of metals is the calculation's, and may not hold in real contacts. The 25 electron barriers that were calculated at 0.6 eV or less, with 1.5 eV or more for holes, were 0.5 eV too low on average. About a fifth of the library was added after this comparison: most of its magnets, ordered alloys and semimetals, every crystal of over 24 atoms, and those with Pr, Nd or a noble gas. Eleven electron barriers with those metals, seven of them Cr's, were then 0.77 eV off, or 0.43 without Cr on BN, which was 2.2 eV too low. Three more were stopped unfinished.", "properties": {"electron barrier": {"bar": "missed, with an error in a change of substrate of 0.63 eV, against a bar of 0.40 and 1.31 for predicting no change", "least_change_taken_as_resolved": "0.65 eV"}, "hole barrier": {"bar": "missed, with an error in a change of substrate of 0.80 eV, against a bar of 0.40 and 1.71 for predicting no change", "least_change_taken_as_resolved": "0.8 eV"}}, "failed": {"a barrier's change between two metals on one substrate": "an error of 0.44 eV, against a bar of 0.40 and 0.38 for predicting no change", "work of separation": "an error in a change of 1.04 J/m², against a bar of 0.45 and 0.54 for predicting no change"}}, "known_limit": "Against measurements of liquid metals on crystals with a gap, this method's works of separation did worse than predicting no change. They are those of ideal, clean faces, and can be many times the measured ones, above all on diamond, SiC and nitrides. Our DFT code often warns that a k-mesh, which is shifted off Γ, lacks the crystal's symmetry. For 107 bulk crystals with that warning, the HSE06 gaps were within 0.1 eV of VASP's. Its effect on the slabs is untested.", "warnings": ["InGa₃N₄ is a small ordered cell, which stands for a crystal whose mixed atoms are usually disordered. Its gap and band edges may differ from a random one's by a few tenths of an eV.", "Nothing tests how far the two crystals would react in time, or whether this interface could be grown. Other faces, endings or oxygen contents can give very different values."], "caution": "Some of these results are doubtful; see the notes after them.", "substrate": {"formula": "InGa3N4", "space_group": "Cm", "lattice_lengths_A": [12.058, 3.263, 5.677], "face": "(010)", "cells_in_the_ending": 1, "outer_planes_before_relaxing": "InGa₃N₄, InGa₃N₄ at 1.6 Å", "on_the_relaxed_bare_face": "each element's outermost atom lies at a depth of 0.0 Å for N, 0.1 Å for In and 0.4 Å for Ga", "hse06_gap_eV": 2.19, "r2scan_rvv10_gap_without_spin_orbit_coupling_eV": 1.36, "spin_orbit_coupling_included": true, "bare_ionisation_energy_eV": 6.17, "bare_electron_affinity_eV": 3.99}, "film": {"formula": "LaCuO3", "space_group": "R-3c", "lattice_lengths_A": [5.47, 5.47, 13.144], "face": "(01-12)", "cells_in_the_ending": 1, "outer_planes_before_relaxing": "Cu₂O₂, O₂ at 0.4 Å, La₂O₂ at 2.1 Å", "on_the_relaxed_bare_face": "each element's outermost atom lies at a depth of 0.0 Å for Cu, 0.1 Å for O and 1.7 Å for La", "note": "The lattice lengths are the unstrained crystal's, and the bare levels the strained film's.", "bare_work_function_eV": 6.42}, "fit": "2 cells of LaCuO₃(01-12) on 1 of InGa₃N₄(010), with [2-1-10] along [001], in 60.5 Å² and 172 atoms; the film is strained by +3.8% and −1.3% in the plane and −0.9% along its normal", "values": {"electron_barrier_eV": 1.63, "hole_barrier_eV": 0.56, "work_of_separation_J_per_m2": 2.92, "shortest_distance_across_A": 1.86, "interface_dipole_eV": 0.81}, "standard_errors": {"electron_barrier_eV": 0.2, "hole_barrier_eV": 0.2, "interface_dipole_eV": 0.2}, "definitions": {"electron_barrier_eV": "The substrate's conduction edge less the Fermi level.", "hole_barrier_eV": "The Fermi level less the substrate's valence edge.", "work_of_separation_J_per_m2": "The energy to part the interface into two relaxed slabs, with the film still strained.", "shortest_distance_across_A": "The shortest distance between an atom of the substrate and one of the film.", "interface_dipole_eV": "How far joining raises the film's levels against the substrate's, from where a common vacuum level puts them.", "standard_errors": "Rough allowances for tied endings, a field in a slab, charge in r²SCAN's bands or a semimetal's gap on the k-mesh. They aren't statistical, and leave out the method's own error."}, "search": ["the learned potential PET-MAD, with D3's dispersion, relaxed 32 placings of 2 pairs of endings, and has a work of separation of 3.07 J/m² for this one", "InGa₃N₄ ends, before relaxing and in one cell of its face, in InGa₃N₄, InGa₃N₄ at 1.6 Å", "LaCuO₃ ends, before relaxing and in one cell of its face, in Cu₂O₂, O₂ at 0.4 Å, La₂O₂ at 2.1 Å", "InGa₃N₄'s indices are on its ordered cell's axes, and its (010) is the (11-20) face of its parent wurtzite"], "other_endings": ["in the same DFT with LaCuO₃ ending in La₂O₂, Cu₂O₂ at 1.8 Å, O₂ at 2.1 Å, which ranks 0.28 J/m² behind: electron barrier 1.74 eV, hole barrier 0.45 eV, dipole −2.55 eV and work of separation 2.65 J/m², with a bare work function of 3.17 eV for LaCuO₃ and O–Ga nearest across (its joined cell's furthest atom, of O, moved 0.53 Å; less sure, for charge in r²SCAN's own bands)"], "bonding": "shortest distance across 1.86 Å (Cu–N, the film's atom first); contacts within 1.17 times their covalent radii and 0.7 Å of both atoms' shortest: Cu–N 6.6 per nm² at 1.86–1.95 Å, O–Ga 5.0 per nm² at 1.91–1.95 Å, O–In 5.0 per nm² at 2.12–2.39 Å", "structure": {"cell_A": [[5.677, 0.0, 0.0], [0.051, 10.665, 0.0], [0.0, 0.0, 46.08]], "symbols": "In Ga Ga Ga N N N N In Ga Ga Ga N N N N In Ga Ga Ga N N N N In Ga Ga Ga N N N N In Ga Ga Ga N N N N In Ga Ga Ga N N N N In Ga Ga Ga N N N N In Ga Ga Ga N N N N In Ga Ga Ga N N N N In Ga Ga Ga N N N N In Ga Ga Ga N N N N In Ga Ga Ga N N N N In Ga Ga Ga N N N N In Ga Ga Ga N N N N La La O O O O Cu Cu O O La La O O O O Cu Cu O O La La O O O O Cu Cu O O La La O O O O Cu Cu O O La La O O O O Cu Cu O O La La O O O O Cu Cu O O", "substrate_atoms": 112, "positions_from_the_learned_potential_A": [[2.76, 5.26, 6.83], [1.18, 2.55, 7.13], [2.64, 10.59, 7.1], [1.16, 7.87, 7.18], [2.9, 3.23, 6.89], [0.99, 0.77, 6.68], [2.8, 8.75, 7.02], [0.87, 6.09, 6.84], [5.63, 0.02, 8.35], [3.83, 8.04, 8.49], [5.7, 5.36, 8.42], [3.82, 2.66, 8.47], [5.69, 8.57, 8.55], [3.92, 6.1, 8.38], [0.02, 3.35, 8.48], [3.65, 0.7, 8.49], [2.88, 5.35, 10.08], [0.97, 2.7, 10.15], [2.79, 0.01, 10.14], [0.98, 7.96, 10.16], [2.87, 3.22, 10.13], [1.02, 0.77, 10.06], [2.85, 8.67, 10.14], [0.86, 6.0, 10.1], [0.0, 0.0, 11.74], [3.82, 8.04, 11.74], [5.67, 5.35, 11.74], [3.78, 2.62, 11.74], [0.04, 8.54, 11.74], [3.91, 6.12, 11.74], [5.66, 3.35, 11.74], [3.67, 0.67, 11.74], [2.87, 5.33, 13.37], [0.95, 2.71, 13.37], [2.81, 0.02, 13.37], [0.97, 7.96, 13.37], [2.86, 3.21, 13.37], [1.05, 0.78, 13.37], [2.85, 8.68, 13.37], [0.86, 6.0, 13.37], [0.0, 0.0, 15.0], [3.82, 8.04, 15.0], [5.67, 5.35, 15.0], [3.78, 2.62, 15.0], [0.04, 8.54, 15.0], [3.91, 6.12, 15.0], [5.66, 3.35, 15.0], [3.67, 0.67, 15.0], [2.87, 5.33, 16.64], [0.95, 2.71, 16.64], [2.81, 0.02, 16.64], [0.97, 7.96, 16.64], [2.86, 3.21, 16.64], [1.05, 0.78, 16.64], [2.85, 8.68, 16.64], [0.86, 6.0, 16.64], [0.0, 0.0, 18.27], [3.82, 8.04, 18.27], [5.67, 5.35, 18.27], [3.78, 2.62, 18.27], [0.04, 8.54, 18.27], [3.91, 6.12, 18.27], [5.66, 3.35, 18.27], [3.67, 0.67, 18.27], [2.87, 5.33, 19.9], [0.95, 2.71, 19.9], [2.81, 0.02, 19.9], [0.97, 7.96, 19.9], [2.86, 3.21, 19.9], [1.05, 0.78, 19.9], [2.85, 8.68, 19.9], [0.86, 6.0, 19.9], [0.0, 0.0, 21.53], [3.82, 8.04, 21.53], [5.67, 5.35, 21.53], [3.78, 2.62, 21.53], [0.04, 8.54, 21.53], [3.91, 6.12, 21.53], [5.66, 3.35, 21.53], [3.67, 0.67, 21.53], [2.87, 5.33, 23.16], [0.95, 2.71, 23.16], [2.81, 0.02, 23.16], [0.97, 7.96, 23.16], [2.86, 3.21, 23.16], [1.05, 0.78, 23.16], [2.85, 8.68, 23.16], [0.86, 6.0, 23.16], [0.01, 0.01, 24.85], [3.83, 8.04, 24.79], [5.68, 5.36, 24.8], [3.79, 2.63, 24.77], [0.05, 8.55, 24.77], [3.91, 6.11, 24.81], [5.66, 3.36, 24.75], [3.68, 0.68, 24.76], [2.87, 5.35, 26.5], [0.98, 2.71, 26.36], [2.87, 10.66, 26.4], [1.0, 7.99, 26.42], [2.84, 3.25, 26.35], [1.09, 0.8, 26.46], [2.86, 8.69, 26.39], [0.9, 6.05, 26.38], [0.15, 0.21, 28.27], [3.87, 8.09, 28.0], [0.1, 5.35, 28.02], [3.79, 2.64, 27.94], [5.68, 8.7, 27.9], [4.06, 6.15, 27.99], [5.58, 3.41, 27.8], [3.82, 0.72, 27.83], [3.26, 3.17, 38.99], [0.73, 0.51, 38.99], [0.95, 3.29, 39.4], [3.05, 0.63, 39.4], [4.75, 9.82, 37.6], [4.96, 1.82, 37.59], [0.56, 3.24, 37.36], [3.43, 0.57, 37.36], [2.11, 1.98, 37.17], [1.92, 9.98, 37.18], [0.54, 0.56, 35.33], [3.45, 3.23, 35.33], [3.75, 0.58, 35.44], [0.24, 3.25, 35.44], [1.93, 1.86, 33.78], [2.11, 9.87, 33.76], [3.41, 0.59, 33.51], [0.59, 3.26, 33.5], [4.95, 9.98, 33.35], [4.78, 1.99, 33.35], [3.42, 3.26, 31.61], [0.6, 0.57, 31.67], [1.0, 3.3, 31.51], [3.04, 0.73, 31.57], [4.66, 9.96, 30.07], [5.31, 1.79, 29.86], [0.68, 8.57, 29.73], [3.34, 0.64, 29.7], [2.58, 2.37, 29.38], [1.69, 10.19, 29.57], [3.29, 8.5, 38.99], [0.76, 5.84, 38.99], [0.97, 8.62, 39.4], [3.08, 5.96, 39.4], [4.73, 4.49, 37.6], [4.99, 7.15, 37.59], [0.58, 8.57, 37.36], [3.46, 5.9, 37.36], [2.14, 7.32, 37.17], [1.89, 4.65, 37.18], [0.56, 5.9, 35.33], [3.48, 8.56, 35.33], [3.78, 5.91, 35.44], [0.27, 8.59, 35.44], [1.96, 7.19, 33.82], [2.08, 4.52, 33.76], [3.42, 5.92, 33.51], [0.62, 8.57, 33.52], [4.91, 4.65, 33.34], [4.79, 7.31, 33.36], [3.48, 8.6, 31.59], [0.57, 5.88, 31.61], [1.06, 8.61, 31.6], [2.96, 6.0, 31.56], [4.56, 4.6, 30.08], [5.11, 7.28, 30.15], [0.63, 3.3, 29.6], [3.42, 6.01, 29.73], [2.57, 7.68, 29.37], [1.45, 5.0, 29.3]], "relaxed_positions_A": [[2.76, 5.26, 6.83], [1.18, 2.55, 7.13], [2.64, 10.59, 7.1], [1.16, 7.87, 7.18], [2.9, 3.23, 6.89], [0.99, 0.77, 6.68], [2.8, 8.75, 7.02], [0.87, 6.09, 6.84], [5.63, 0.02, 8.35], [3.83, 8.04, 8.49], [5.7, 5.36, 8.42], [3.82, 2.66, 8.47], [5.69, 8.57, 8.55], [3.92, 6.1, 8.38], [0.02, 3.35, 8.48], [3.65, 0.7, 8.49], [2.88, 5.35, 10.08], [0.97, 2.7, 10.15], [2.79, 0.01, 10.14], [0.98, 7.96, 10.16], [2.87, 3.22, 10.13], [1.02, 0.77, 10.06], [2.85, 8.67, 10.14], [0.86, 6.0, 10.1], [0.0, 0.0, 11.74], [3.82, 8.04, 11.74], [5.67, 5.35, 11.74], [3.78, 2.62, 11.74], [0.04, 8.54, 11.74], [3.91, 6.12, 11.74], [5.66, 3.35, 11.74], [3.67, 0.67, 11.74], [2.87, 5.33, 13.37], [0.95, 2.71, 13.37], [2.81, 0.02, 13.37], [0.97, 7.96, 13.37], [2.86, 3.21, 13.37], [1.05, 0.78, 13.37], [2.85, 8.68, 13.37], [0.86, 6.0, 13.37], [0.0, 0.0, 15.0], [3.82, 8.04, 15.0], [5.67, 5.35, 15.0], [3.78, 2.62, 15.0], [0.04, 8.54, 15.0], [3.91, 6.12, 15.0], [5.66, 3.35, 15.0], [3.67, 0.67, 15.0], [2.87, 5.33, 16.64], [0.95, 2.71, 16.64], [2.81, 0.02, 16.64], [0.97, 7.96, 16.64], [2.86, 3.21, 16.64], [1.05, 0.78, 16.64], [2.85, 8.68, 16.64], [0.86, 6.0, 16.64], [0.0, 0.0, 18.27], [3.82, 8.04, 18.27], [5.67, 5.35, 18.27], [3.78, 2.62, 18.27], [0.04, 8.54, 18.27], [3.91, 6.12, 18.27], [5.66, 3.35, 18.27], [3.67, 0.67, 18.27], [2.87, 5.33, 19.9], [0.95, 2.71, 19.9], [2.81, 0.02, 19.9], [0.97, 7.96, 19.9], [2.86, 3.21, 19.9], [1.05, 0.78, 19.9], [2.85, 8.68, 19.9], [0.86, 6.0, 19.9], [0.0, 0.0, 21.53], [3.82, 8.04, 21.53], [5.67, 5.35, 21.53], [3.78, 2.62, 21.53], [0.04, 8.54, 21.53], [3.91, 6.12, 21.53], [5.66, 3.35, 21.53], [3.67, 0.67, 21.53], [2.87, 5.33, 23.16], [0.95, 2.71, 23.16], [2.81, 0.02, 23.16], [0.97, 7.96, 23.16], [2.86, 3.21, 23.16], [1.05, 0.78, 23.16], [2.85, 8.68, 23.16], [0.86, 6.0, 23.16], [0.01, 0.01, 24.84], [3.83, 8.04, 24.78], [5.68, 5.37, 24.79], [3.79, 2.63, 24.77], [0.05, 8.55, 24.78], [3.91, 6.11, 24.81], [5.66, 3.35, 24.76], [3.68, 0.68, 24.77], [2.87, 5.35, 26.5], [0.98, 2.7, 26.36], [2.87, 10.66, 26.4], [0.99, 7.99, 26.42], [2.83, 3.25, 26.34], [1.09, 0.8, 26.46], [2.85, 8.68, 26.38], [0.9, 6.05, 26.38], [0.17, 0.21, 28.27], [3.85, 8.07, 27.98], [0.11, 5.34, 28.0], [3.77, 2.64, 27.92], [5.68, 8.7, 27.91], [4.08, 6.14, 28.0], [5.57, 3.4, 27.81], [3.83, 0.71, 27.84], [3.26, 3.16, 39.02], [0.73, 0.5, 39.02], [0.94, 3.28, 39.43], [3.05, 0.62, 39.43], [4.75, 9.82, 37.63], [4.96, 1.81, 37.61], [0.55, 3.23, 37.39], [3.43, 0.56, 37.39], [2.11, 1.98, 37.2], [1.92, 9.98, 37.2], [0.53, 0.56, 35.36], [3.45, 3.22, 35.36], [3.75, 0.57, 35.47], [0.24, 3.25, 35.47], [1.93, 1.88, 33.81], [2.09, 9.88, 33.79], [3.42, 0.59, 33.54], [0.59, 3.25, 33.53], [4.94, 9.96, 33.38], [4.79, 1.97, 33.38], [3.42, 3.25, 31.61], [0.6, 0.56, 31.68], [1.0, 3.29, 31.54], [3.04, 0.72, 31.6], [4.7, 9.95, 30.11], [5.27, 1.78, 29.9], [0.66, 8.57, 29.74], [3.37, 0.64, 29.71], [2.55, 2.38, 29.38], [1.72, 10.2, 29.6], [3.29, 8.5, 39.02], [0.75, 5.84, 39.02], [0.97, 8.62, 39.43], [3.07, 5.96, 39.43], [4.72, 4.48, 37.63], [4.98, 7.15, 37.61], [0.58, 8.57, 37.39], [3.46, 5.9, 37.39], [2.14, 7.31, 37.2], [1.89, 4.64, 37.2], [0.56, 5.89, 35.36], [3.47, 8.56, 35.36], [3.77, 5.9, 35.47], [0.27, 8.58, 35.47], [1.96, 7.2, 33.84], [2.06, 4.53, 33.79], [3.42, 5.92, 33.54], [0.61, 8.57, 33.55], [4.9, 4.63, 33.37], [4.79, 7.29, 33.39], [3.46, 8.59, 31.6], [0.57, 5.87, 31.61], [1.04, 8.59, 31.62], [2.97, 5.99, 31.59], [4.58, 4.58, 30.12], [5.07, 7.27, 30.16], [0.6, 3.3, 29.63], [3.44, 6.01, 29.75], [2.56, 7.68, 29.38], [1.44, 5.0, 29.32]], "largest_force_eV_per_A": 0.018}, "notes_on_the_results": {"warnings": ["The Fermi level has reached r²SCAN's own valence band, whose carriers hold it back, so the barriers are less sure. The edges are read just behind the relaxed atoms."]}, "run_times": ["structure search with the learned potential PET-MAD and D3 (172 atoms): 468 s on 16 vCPUs (AMD EPYC).", "r²SCAN+rVV10 potentials and edges of a bulk crystal in our DFT code (8 atoms): 13 s on 16 vCPUs (AMD EPYC).", "HSE06 band edges of a bulk crystal in our DFT code (8 atoms): 9 s on 16 vCPUs (Intel Xeon).", "r²SCAN+rVV10 relaxation of a slab in our DFT code, 5 runs (60 to 172 atoms): 126 to 664 s each on 16 vCPUs (Intel Xeon).", "r²SCAN+rVV10 single point of a slab in our DFT code, 2 runs (172 atoms): 263 to 352 s each on 60 vCPUs (AMD EPYC, Intel Xeon).", "r²SCAN+rVV10 single point of a slab in our DFT code, 3 runs (60 to 112 atoms): 58 to 228 s each on 16 vCPUs (Intel Xeon)."]}